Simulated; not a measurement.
{"series": "Paramagnetic pairs with F on a site of O in bixbyite In₂O₃, at the charge +1", "what_changes": "its partner (a small v is a vacancy)", "about": "These values are gathered from the members' own records, and the series may have further members that aren't given here. A pair of members is compared in the methods that have both. The methods disagree on it if two put it in opposite orders, each by more than any stated margin, and it's otherwise too close to tell if one is within that margin. Signs are counted likewise. A percentage is null where the mean size is within the margin. Agreement between methods doesn't show that they're right.", "quantities": [{"quantity": "the principal hyperfine coupling of ¹¹⁵In, for the shell and along the axis where it's largest in HSE06, in MHz", "methods_and_checks": ["These are calculated by DFT in VASP, in HSE06, a dielectric-dependent PBE0, r²SCAN and PBEsol, all at HSE06's static structure, with no spin–orbit coupling. Even in the hybrids, a small isotropic part can be off by tens of per cent or more for that reason, as each record's tests on radicals show. Each cell has one k-point. For the same spin density a coupling goes as 1/S. Against measured couplings, HSE06's median error in size was 7% for nuclei other than transition-metal guests' own, which passed our check, and 39% for those, which missed it: d³ and d⁵ ions were too small, and the d⁷ and d⁸ ions of Co, Ni and Cu too large."], "members": [{"member": "F_i, S = 1/2"}, {"member": "Mg_In, S = 1/2", "note": "on site 1 of In's 2 kinds (6 O at a mean 2.18 Å in the crystal)", "HSE06": -227.0, "DD-PBE0": -222.0, "r²SCAN": -217.0, "PBEsol": -132.0}, {"member": "N_O, S = 1/2", "HSE06": -236.0, "DD-PBE0": -232.0, "r²SCAN": -240.0, "PBEsol": -233.0}, {"member": "Zn_In, S = 1/2", "note": "on site 2 of In's 2 kinds (6 O at a mean 2.19 Å in the crystal)", "HSE06": -167.0, "r²SCAN": -137.0, "PBEsol": -95.8}]}, {"quantity": "the principal hyperfine coupling of ¹⁷O, for the shell and along the axis where it's largest in HSE06, in MHz", "methods_and_checks": ["These are calculated by DFT in VASP, in HSE06, a dielectric-dependent PBE0, r²SCAN and PBEsol, all at HSE06's static structure, with no spin–orbit coupling. Even in the hybrids, a small isotropic part can be off by tens of per cent or more for that reason, as each record's tests on radicals show. Each cell has one k-point. For the same spin density a coupling goes as 1/S. Against measured couplings, HSE06's median error in size was 7% for nuclei other than transition-metal guests' own, which passed our check, and 39% for those, which missed it: d³ and d⁵ ions were too small, and the d⁷ and d⁸ ions of Co, Ni and Cu too large."], "members": [{"member": "F_i, S = 1/2"}, {"member": "Mg_In, S = 1/2", "note": "on site 1 of In's 2 kinds (6 O at a mean 2.18 Å in the crystal)", "HSE06": -283.0, "DD-PBE0": -279.0, "r²SCAN": -288.0, "PBEsol": -174.0}, {"member": "N_O, S = 1/2", "HSE06": -23.3, "DD-PBE0": -23.2, "r²SCAN": -25.2, "PBEsol": -24.0}, {"member": "Zn_In, S = 1/2", "note": "on site 2 of In's 2 kinds (6 O at a mean 2.19 Å in the crystal)", "DD-PBE0": -183.0, "r²SCAN": -179.0}]}]}